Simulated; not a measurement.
{"series": "The Σ7 (21-30) twin boundary in WC type crystals", "what_changes": "the crystal", "about": "These values are gathered from the members' own records, and the series may have further members that aren't given here. A pair of members is compared in the methods that have both. The methods disagree on it if two put it in opposite orders, each by more than any stated margin, and it's otherwise too close to tell if one is within that margin. Signs are counted likewise. A percentage is null where the mean size is within the margin. Agreement between methods doesn't show that they're right.", "quantities": [{"quantity": "the boundary's energy, in J/m²", "methods_and_checks": ["DFT at 0 K in the DFT code, on the lowest form that a search with potentials found, but for any that was set aside. r²SCAN relaxed it, and PBEsol and RPBE are single points, scaled to their own bulk volumes. The boundary has the crystal's own composition. The parted faces keep the boundary's repeat, with no larger reconstruction, and may keep part of the boundary. A larger repeat or a further search may find a weaker cut. Our energies of conducting compounds' boundaries have no lab check, as we found no usable measurement."], "members": [{"member": "MoP", "r²SCAN": 1.171, "PBEsol": 1.135, "RPBE": 1.028}, {"member": "TaN", "note": "Few or none of the search's random starts led straight to this form, so a lower one may well exist. ", "r²SCAN": 2.008, "PBEsol": 2.122, "RPBE": 1.571}, {"member": "WC", "r²SCAN": 3.196, "PBEsol": 3.203, "RPBE": 2.936}], "agreement": {"margin": 0.02, "all methods": {"on_each_member's_sign": {"agree": 3, "disagree": 0}, "on_each_pair's_order": {"agree": 3, "disagree": 0}}, "PBEsol against r²SCAN": {"on_each_member's_sign": {"agree": 3, "disagree": 0}, "on_each_pair's_order": {"agree": 3, "disagree": 0}, "mean_difference": 0.0283, "mean_absolute_difference_as_percent_of_the_mean_size": 2.5, "mean_absolute_difference_in_changes_between_members_as_percent_of_their_mean_size": 7.4}, "RPBE against r²SCAN": {"on_each_member's_sign": {"agree": 3, "disagree": 0}, "on_each_pair's_order": {"agree": 3, "disagree": 0}, "mean_difference": -0.28, "mean_absolute_difference_as_percent_of_the_mean_size": 13.2, "mean_absolute_difference_in_changes_between_members_as_percent_of_their_mean_size": 14.5}}}, {"quantity": "the work of separation, in J/m²", "methods_and_checks": ["DFT at 0 K in the DFT code, on the lowest form that a search with potentials found, but for any that was set aside. r²SCAN relaxed it, and PBEsol and RPBE are single points, scaled to their own bulk volumes. The boundary has the crystal's own composition. The parted faces keep the boundary's repeat, with no larger reconstruction, and may keep part of the boundary. A larger repeat or a further search may find a weaker cut. Our energies of conducting compounds' boundaries have no lab check, as we found no usable measurement."], "members": [{"member": "MoP", "r²SCAN": 3.85, "PBEsol": 4.27, "RPBE": 3.27}, {"member": "TaN", "note": "Few or none of the search's random starts led straight to this form, so a lower one may well exist. ", "r²SCAN": 4.87, "PBEsol": 5.13, "RPBE": 4.1}, {"member": "WC", "r²SCAN": 5.05, "PBEsol": 5.26, "RPBE": 4.23}], "agreement": {"margin": 0.04, "all methods": {"on_each_member's_sign": {"agree": 3, "disagree": 0}, "on_each_pair's_order": {"agree": 3, "disagree": 0}}, "PBEsol against r²SCAN": {"on_each_member's_sign": {"agree": 3, "disagree": 0}, "on_each_pair's_order": {"agree": 3, "disagree": 0}, "mean_difference": 0.297, "mean_absolute_difference_as_percent_of_the_mean_size": 6.5, "mean_absolute_difference_in_changes_between_members_as_percent_of_their_mean_size": 17.5}, "RPBE against r²SCAN": {"on_each_member's_sign": {"agree": 3, "disagree": 0}, "on_each_pair's_order": {"agree": 3, "disagree": 0}, "mean_difference": -0.723, "mean_absolute_difference_as_percent_of_the_mean_size": 15.8, "mean_absolute_difference_in_changes_between_members_as_percent_of_their_mean_size": 20.0}}}, {"quantity": "the excess volume, in Å³/Å²", "methods_and_checks": ["DFT at 0 K in the DFT code, on the lowest form that a search with potentials found, but for any that was set aside. r²SCAN relaxed it, and PBEsol and RPBE are single points, scaled to their own bulk volumes. The boundary has the crystal's own composition. The parted faces keep the boundary's repeat, with no larger reconstruction, and may keep part of the boundary. A larger repeat or a further search may find a weaker cut. Our energies of conducting compounds' boundaries have no lab check, as we found no usable measurement."], "members": [{"member": "MoP", "r²SCAN": 0.14}, {"member": "TaN", "note": "Few or none of the search's random starts led straight to this form, so a lower one may well exist. ", "r²SCAN": 0.55}, {"member": "WC", "r²SCAN": 0.12}]}]}